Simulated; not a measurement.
{"material": "amorphous Mg₅₁Si₄₉ oxide", "family": "silicate, aluminate and oxynitride glasses", "design": {"Al": 0, "Mg": 51, "Sr": 0, "La": 0, "Y": 0, "Sc": 0, "Ta": 0, "Ti": 0, "nitrogen": 0}, "nominal_atomic_percent": {"Mg": 20.48, "Si": 19.68, "O": 59.84}, "method": "One small cell of this glass, which a learned potential quenched from the melt. r²SCAN in the DFT code relaxed the atoms without spin, in a cell whose volume the potential had set, and HSE06 was run on the result. A gap lies between a cell's highest filled and lowest empty levels at Γ, so tail and defect states count. The formation energy is from the elements' crystals and O₂ and N₂ molecules, with no correction. The quench is many orders of magnitude faster than any real melt's, and the glass has no hydrogen or pores, so a deposited film may be denser or lighter. This composition may crystallise or unmix when it is really melted.", "check_against_measurements": "None of these values has been checked against measurements.", "atoms_in_the_cell": {"Mg": 16, "O": 48, "Si": 16}, "shows_crystalline_order": false, "formation_energy_ev_per_atom": -2.925, "r2scan_gap_ev": 4.416, "hse06_gap_ev": 5.544, "relaxation": {"converged": true, "steps": 4, "energy_change_ev": -0.06, "largest_force_left_ev_per_angstrom": 0.047}, "structure_from_the_learned_potential": {"cubic_cell_side_angstrom": 10.07, "positions_angstrom": {"Mg": [[5.991, 0.39, 8.871], [8.787, 9.998, 9.739], [1.588, 0.671, 9.96], [4.334, 7.396, 8.125], [1.068, 0.997, 5.143], [9.84, 3.059, 6.337], [6.864, 3.784, 9.834], [0.69, 7.857, 3.565], [3.098, 2.403, 7.59], [6.356, 8.233, 5.885], [4.288, 1.043, 4.82], [7.407, 6.401, 3.521], [5.028, 5.108, 2.243], [2.077, 6.056, 0.611], [2.308, 6.866, 5.776], [9.161, 5.323, 8.615]], "O": [[3.145, 1.959, 1.085], [5.505, 1.398, 2.381], [7.768, 10.028, 8.004], [8.443, 8.063, 3.294], [7.897, 0.617, 3.054], [4.774, 1.954, 6.497], [9.374, 4.909, 6.724], [4.322, 9.801, 0.584], [7.063, 0.377, 0.508], [5.939, 7.873, 9.972], [2.635, 0.624, 8.352], [7.901, 9.666, 5.431], [8.495, 7.754, 0.319], [0.5, 6.376, 9.446], [2.674, 7.765, 4.095], [5.139, 6.734, 6.486], [5.638, 5.499, 4.086], [10.067, 3.793, 1.943], [7.751, 6.764, 5.561], [3.372, 0.013, 2.968], [5.224, 3.701, 0.804], [6.203, 2.441, 8.553], [9.023, 5.108, 4.05], [9.825, 1.1, 6.684], [8.949, 3.665, 9.55], [9.959, 2.618, 4.386], [7.747, 2.688, 1.491], [5.99, 4.242, 6.454], [3.471, 2.69, 4.082], [4.804, 9.342, 7.654], [1.522, 4.58, 4.002], [7.287, 5.705, 9.199], [0.157, 9.741, 4.037], [7.49, 2.075, 6.313], [3.06, 3.583, 9.113], [6.762, 6.083, 1.674], [0.477, 9.117, 9.867], [0.866, 7.276, 1.701], [0.408, 6.891, 5.332], [5.095, 9.089, 4.573], [3.493, 5.022, 5.581], [3.114, 4.727, 1.513], [2.659, 8.055, 7.274], [2.784, 0.216, 5.815], [3.494, 7.273, 9.969], [4.577, 7.8, 2.285], [9.965, 1.475, 0.469], [1.842, 3.041, 6.188]], "Si": [[8.289, 0.654, 6.654], [0.072, 3.965, 3.555], [6.107, 2.707, 6.964], [8.63, 9.523, 3.908], [4.106, 0.855, 1.781], [3.633, 3.52, 0.529], [3.922, 8.608, 3.598], [9.16, 6.001, 5.528], [9.29, 2.88, 0.825], [7.149, 6.797, 0.288], [3.184, 9.605, 7.249], [4.538, 8.167, 0.706], [2.618, 3.743, 4.909], [7.058, 1.233, 1.849], [0.094, 7.645, 0.32], [5.15, 5.364, 5.624]]}}, "structure_relaxed_by_dft": {"cubic_cell_side_angstrom": 10.07, "positions_angstrom": {"Mg": [[5.984, 0.399, 8.862], [8.775, 9.972, 9.72], [1.559, 0.645, 9.939], [4.327, 7.429, 8.122], [1.05, 0.979, 5.145], [9.851, 3.05, 6.32], [6.868, 3.798, 9.826], [0.689, 7.837, 3.561], [3.077, 2.431, 7.604], [6.38, 8.219, 5.887], [4.271, 1.065, 4.833], [7.42, 6.381, 3.523], [5.019, 5.125, 2.263], [2.075, 6.056, 0.61], [2.288, 6.888, 5.794], [9.165, 5.318, 8.606]], "O": [[3.175, 1.97, 1.079], [5.525, 1.381, 2.365], [7.751, 10.011, 7.99], [8.468, 8.032, 3.299], [7.912, 0.58, 3.037], [4.734, 1.967, 6.514], [9.368, 4.89, 6.717], [4.322, 9.801, 0.575], [7.065, 0.371, 0.489], [5.94, 7.869, 9.976], [2.617, 0.643, 8.343], [7.919, 9.635, 5.426], [8.498, 7.768, 0.356], [0.488, 6.364, 9.453], [2.688, 7.769, 4.107], [5.153, 6.742, 6.51], [5.623, 5.525, 4.109], [0.02, 3.779, 1.927], [7.75, 6.742, 5.556], [3.395, 0.028, 2.981], [5.234, 3.733, 0.801], [6.206, 2.448, 8.552], [9.037, 5.104, 4.037], [9.807, 1.108, 6.686], [8.942, 3.663, 9.55], [9.951, 2.604, 4.377], [7.754, 2.673, 1.483], [5.981, 4.245, 6.472], [3.505, 2.728, 4.102], [4.787, 9.371, 7.651], [1.525, 4.569, 4.004], [7.307, 5.723, 9.207], [0.166, 9.72, 4.034], [7.442, 2.04, 6.292], [3.064, 3.625, 9.127], [6.762, 6.08, 1.686], [0.471, 9.096, 9.817], [0.878, 7.299, 1.688], [0.401, 6.891, 5.338], [5.107, 9.086, 4.594], [3.485, 5.032, 5.617], [3.118, 4.742, 1.517], [2.65, 8.074, 7.282], [2.775, 0.221, 5.808], [3.497, 7.282, 9.959], [4.565, 7.811, 2.286], [9.954, 1.459, 0.463], [1.838, 3.035, 6.18]], "Si": [[8.273, 0.643, 6.64], [0.079, 3.95, 3.545], [6.085, 2.7, 6.963], [8.646, 9.493, 3.903], [4.116, 0.854, 1.776], [3.646, 3.55, 0.537], [3.935, 8.612, 3.607], [9.163, 5.98, 5.522], [9.291, 2.874, 0.824], [7.16, 6.808, 0.306], [3.164, 9.622, 7.243], [4.542, 8.166, 0.708], [2.622, 3.755, 4.922], [7.076, 1.217, 1.839], [0.094, 7.641, 0.311], [5.147, 5.375, 5.647]]}}, "run_times": ["a learned potential's quench at 7 K/ps in LAMMPS, 4 melts to a run, 4 runs (401 atoms): 2,992 to 4,468 s each on 4 vCPUs (AMD EPYC, Intel Xeon).", "a learned potential's quench of 6 small cells in LAMMPS (80 atoms): 275 s on 4 vCPUs (AMD EPYC).", "r²SCAN relaxation, 6 runs (80 to 82 atoms): 17 to 78 s each on 16 vCPUs (Intel Xeon).", "r²SCAN single point, 6 runs (80 to 82 atoms): 5 to 18 s each on 16 vCPUs (AMD EPYC, Intel Xeon).", "HSE06 single point, 6 runs (80 to 82 atoms): 11 to 37 s each on 16 vCPUs (AMD EPYC, Intel Xeon)."]}